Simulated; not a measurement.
{"formula": "Ba3La2MoO9", "space_group": "P-3m1", "property": "effective masses", "method": {"name": "r²SCAN without spin–orbit coupling or phonons, as the bare bands' conductivity masses, averaged over each edge's carriers at 300 K", "program": "The DFT code and BoltzTraP2 26.3.1", "known_error": "In our tests against HSE06 with spin–orbit coupling, r²SCAN's mean masses were 8% off for the electrons of 12 semiconductors and 13% off for the holes of nine, which were mostly too light."}, "notes": ["A carrier's mass is the harmonic mean over directions.", "The distance to the next band is the least at one k-point, among the states within 0.1 eV of the edge.", "Coordinates of k are in the reciprocal axes of the conventional cell.", "The remaining notes are on the crystal's structure and ground state.", "The gap in r²SCAN is typically 20 to 30% too narrow, by our tests."], "caution": "Some of these results are doubtful; see the notes after them.", "values": {"electron_mass_mₑ": 1.4, "electron_masses_by_direction_mₑ": {"in the ab plane": 1.2, "along c": 2.1}, "electron_density_of_states_mass_mₑ": 5.0, "effective_density_of_conduction_states_at_300_K_per_cm3": 2.8e+20, "conduction_bottom_at": "L", "distance_to_the_next_conduction_band_eV": 0.04, "hole_mass_mₑ": 1.8, "hole_masses_by_direction_mₑ": {"in the ab plane": 1.7, "along c": 2.1}, "hole_density_of_states_mass_mₑ": 7.9, "effective_density_of_valence_states_at_300_K_per_cm3": 5.6e+20, "valence_top_at": "near k = (0.01, 0.26, 0.38)", "distance_to_the_next_valence_band_eV": 0.0}, "structure": {"cell": {"a": 6.303, "c": 7.527}, "sites": [["Ba", "1a", 0, 0, 0], ["Ba", "2d", "1/3", "2/3", 0.2968], ["La", "2d", "1/3", "2/3", 0.8124], ["Mo", "1b", 0, 0, 0.5], ["O", "3e", 0.5, 0, 0], ["O", "6i", 0.1433, 0.8567, 0.6482]], "relaxed_in": "r²SCAN", "starting_structure": "a guess, made by putting other elements into another crystal's structure, and relaxing or resizing it with learned potentials"}, "ground_state": {"method": "r²SCAN", "program": "dft", "energy_above_hull_meV_per_atom": 94, "magnetic_order": "none"}, "notes_on_the_results": {"notes": ["HSE06 puts the conduction bottom at Γ, so the electrons' masses may differ from these.", "HSE06 puts the valence top at A, so the holes' masses may differ from these.", "With spin–orbit coupling the conduction bottom is at Γ, so the electrons' masses may differ from these."]}, "run_times": {"this_property": ["r²SCAN single point with band energies, 2 runs (15 atoms, 36 k-points): 9 s (bands at 2 k-points) and 21 s (bands at 38 k-points) on 4 vCPUs (AMD EPYC).", "r²SCAN single point with band energies, 5 runs (15 atoms, 36 k-points): from 16 s (bands at 278 k-points) to 36 s (bands at 320 k-points) on 16 vCPUs (AMD EPYC), summing to 2.1 min.", "BoltzTraP2, band interpolation and Boltzmann transport (15 atoms, 9 bands, 772 irreducible k-points): 27 s on 4 vCPUs (AMD EPYC).", "Together these used 37 vCPU-minutes."]}}